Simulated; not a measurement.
{"property": "how strain changes a point defect's energies", "host": "zinc-blende BN", "formula": "BN", "defect": "Mg on a site of B paired with Mg on a site of B", "symbol": "Mg_B–Mg_B", "method": "Plane-wave PAW DFT, in a supercell of 256 sites with one k-point away from Γ, Gaussian smearing of 0.01 eV and no symmetry, at 0 K and without vibrations, dispersion or spin–orbit coupling. Each charge starts from its own lowest site, structure and spin, which a search of many sites, rebonded shapes and random moves had found in r²SCAN and HSE06, without strain and with an older build. HSE06 relaxed the atoms to 0.005 eV/Å without strain, and to 0.01 at each strain of the series. DD-r²SCAN and r²SCAN each moved the atoms again, without strain. Each method has its own lattice and elastic constants, and its cutoff's middle is 510 eV in HSE06, 570 eV in DD-r²SCAN and 570 eV in r²SCAN. DD-r²SCAN is a dielectric-dependent global hybrid on r²SCAN, whose 22.4% of exact exchange is the inverse of r²SCAN's optical permittivity. G₀W₀ gives only the slope of the host's gap, on r²SCAN's orbitals and lattice and among 6×6×6 k-points. Each relaxed cell was searched for lower electronic states, with an open shell's net spin held. A strained one starts from the unstrained structure and magnetic order, so another form may come lower under strain. Dipoles come from the stress less the perfect supercell's, averaged over the defect's own symmetry. Charged formation energies have Kumagai and Oba's correction, with r²SCAN's static permittivity and its slope in the strain. Their dipoles take the band edge's own slope, in place of the program's estimated offset.", "known_error": "Against measurements, and as a share of their mean size, HSE06 missed the volumes of 12 dopants in Si, Ge, GaAs and diamond by 20% on average, the pressure shifts of 16 levels in Si, Ge, GaAs and InP by 19%, and the traceless dipoles of 6 defects in Si and diamond by 26%, with every clear sign right. Most of those levels' shifts are largely the band's own. No other host was checked, and so no oxide or nitride.", "definitions": "Strain and stress are positive in tension. The conventional cell's a lies along x and its b in the plane of x and y, and tensors are listed as xx, yy, zz, yz, xz and xy. The elastic dipole is minus the formation energy's slope in the strain, with the atoms' chemical potentials fixed. The relaxation volume is that energy's slope in the pressure, where 1 Å³ is 6.24 meV/GPa. It's the crystal's change of volume at a fixed number of sites. An atom's listed neighbours are only its nearest, and may leave out bonds that are over about a tenth longer. A charged defect's values depend on where its electrons go, and have the Fermi level tied to the valence band's top unless they name the conduction band. Where a strain splits either edge, dipoles and slopes take its mean, while the series takes the highest valence state and the lowest conduction one. Under biaxial strain the crystal is a film on the named plane with a free face, and under uniaxial stress a bar along the named direction with free sides, both by linear elasticity. Slopes are for the printed orientation under each equivalent plane or direction. The series takes at each sign the one that lowers the energy most, as if the defect could turn. Each charge is oriented and turned by itself, so the difference of two charges' printed slopes needn't be a level's.", "notes": ["At the charge -2: In the search this pair lay above its separated parts at every Fermi level, so it isn't bound, and would last only while they can't move."], "host_crystal": {"space_group": "F-43m", "a_b_c_Å": {"HSE06": [3.596, 3.596, 3.596], "DD-r²SCAN": [3.592, 3.592, 3.592], "r²SCAN": [3.61, 3.61, 3.61]}, "volume_per_atom_Å3": {"HSE06": 5.81, "DD-r²SCAN": 5.79, "r²SCAN": 5.88}, "bulk_modulus_GPa": {"HSE06": 404, "DD-r²SCAN": 411, "r²SCAN": 390}, "elastic_constants_in_HSE06_GPa": {"C11": 841, "C12": 186, "C44": 482}, "band_gap_eV": {"HSE06": 5.8, "DD-r²SCAN": 6.7, "r²SCAN": 5.0}, "gap_under_pressure_meV_per_GPa": {"HSE06": 3.3, "DD-r²SCAN": 3.8, "r²SCAN": 3.3, "G₀W₀": 5.0}, "dipole_to_add_per_unit_charge_for_the_conduction_band_in_HSE06_eV": [1.3, 1.3, 1.3, 0.0, 0.0, 0.0]}, "states": [{"charge": 0, "net_spin_μB": 2, "structure_in_HSE06": {"point_group_within_0.04_Å": "m", "in_words": "One Mg has 4 N at 1.81 to 1.86 Å and 1 Mg at 2.61 Å, and lies on a site of B, which in the perfect crystal has 4 neighbours at a mean 1.56 Å. A second has the same distances. The host's other largest moves are N by 0.35 Å, N by 0.32 Å and N by 0.31 Å. The largest moments, in μB, are 0.48 on N, 0.16 on N, 0.15 on N and 0.10 on N.", "nearest_atoms_Å": ["Mg 0.00 0.92 -0.92", "Mg 0.00 -0.92 0.92", "N -1.00 -0.18 -1.95", "N -1.00 -1.95 -0.18", "N -1.02 1.97 0.18", "N -1.02 0.18 1.96", "N 1.14 -1.93 1.93", "N 1.14 1.93 -1.93", "N 1.32 0.00 0.00"]}, "Bader_charges_and_volumes_in_HSE06": "Mg +1.66 e and 3.9 Å³; Mg +1.66 e and 3.9 Å³; the perfect host's B +2.24 e and 1.5 Å³; the perfect host's N -2.24 e and 10.1 Å³", "elastic_dipole_eV": {"HSE06": [55.4, 47.2, 47.2, 9.1, 1.9, 1.9], "DD-r²SCAN": [56.6, 48.6, 47.0, 8.9, 2.9, 0.5], "r²SCAN": [55.9, 45.3, 45.3, 7.5, 0.0, 0.0]}, "relaxation_volume_Å3": {"HSE06": 19.8, "DD-r²SCAN": 19.8, "r²SCAN": 20.0}, "slopes_of_the_formation_energy": {"meV_per_%_of_biaxial_strain": {"(0 0 1), (0 1 0)": {"HSE06": -818, "DD-r²SCAN": -838, "r²SCAN": -820}, "(1 0 0)": {"HSE06": -699, "DD-r²SCAN": -712, "r²SCAN": -669}}, "meV_per_%_of_strain_under_uniaxial_stress": {"[1 1 0], [1 0 1]": {"HSE06": -431, "DD-r²SCAN": -439, "r²SCAN": -413}, "[1 -1 0], [1 0 -1]": {"HSE06": -394, "DD-r²SCAN": -407, "r²SCAN": -413}, "[0 1 1]": {"HSE06": -443, "DD-r²SCAN": -447, "r²SCAN": -411}, "[0 1 -1]": {"HSE06": -262, "DD-r²SCAN": -271, "r²SCAN": -262}}}}, {"charge": -1, "net_spin_μB": 1, "structure_in_HSE06": {"point_group_within_0.04_Å": "mm2", "in_words": "One Mg has 4 N at 1.81 to 1.86 Å and 1 Mg at 2.59 Å, and lies on a site of B, which in the perfect crystal has 4 neighbours at a mean 1.56 Å. A second has the same distances. The host's other largest moves are N by 0.37 Å. The largest moments, in μB, are 0.49 on N.", "nearest_atoms_Å": ["Mg 0.00 -0.92 0.92", "Mg 0.00 0.92 -0.92", "N -1.00 1.95 0.17", "N -1.00 0.17 1.95", "N -1.00 -0.17 -1.95", "N -1.00 -1.95 -0.17", "N 1.14 -1.93 1.93", "N 1.14 1.93 -1.93", "N 1.33 0.00 0.00"]}, "Bader_charges_and_volumes_in_HSE06": "Mg +1.66 e and 3.9 Å³; Mg +1.66 e and 3.9 Å³", "elastic_dipole_eV": {"HSE06": [57.0, 47.7, 47.7, 10.8, 0.0, 0.0], "DD-r²SCAN": [57.4, 48.4, 48.4, 11.0, 0.0, 0.0], "r²SCAN": [55.9, 46.5, 46.5, 10.2, 0.0, 0.0]}, "relaxation_volume_Å3": {"HSE06": 20.1, "DD-r²SCAN": 20.1, "r²SCAN": 20.4}, "relaxation_volume_with_the_Fermi_level_at_the_conduction_band_Å3": {"HSE06": 19.6, "DD-r²SCAN": 19.5, "r²SCAN": 19.8}, "slopes_of_the_formation_energy": {"meV_per_%_of_biaxial_strain": {"(0 0 1), (0 1 0)": {"HSE06": -836, "DD-r²SCAN": -850, "r²SCAN": -827}, "(1 0 0)": {"HSE06": -702, "DD-r²SCAN": -721, "r²SCAN": -693}}, "meV_per_%_of_strain_under_uniaxial_stress": {"[1 1 0], [1 -1 0], [1 0 -1], [1 0 1]": {"HSE06": -422, "DD-r²SCAN": -429, "r²SCAN": -416}, "[0 1 1]": {"HSE06": -461, "DD-r²SCAN": -473, "r²SCAN": -450}, "[0 1 -1]": {"HSE06": -247, "DD-r²SCAN": -255, "r²SCAN": -247}}}}, {"charge": -2, "net_spin_μB": 0, "structure_in_HSE06": {"point_group_within_0.04_Å": "mm2", "in_words": "One Mg has 4 N at 1.80 to 1.82 Å and 1 Mg at 2.61 Å, and lies on a site of B, which in the perfect crystal has 4 neighbours at a mean 1.56 Å. A second has the same distances. The host's other largest moves are N by 0.33 Å.", "nearest_atoms_Å": ["Mg 0.92 0.92 0.00", "Mg -0.92 -0.92 0.00", "N 0.00 0.00 -1.25", "N -1.95 -1.96 -1.09", "N -0.17 1.95 1.04", "N 1.96 1.95 -1.09", "N -1.95 0.17 1.04", "N 0.17 -1.95 1.04", "N 1.95 -0.17 1.04"]}, "Bader_charges_and_volumes_in_HSE06": "Mg +1.66 e and 3.8 Å³; Mg +1.66 e and 3.8 Å³", "elastic_dipole_eV": {"HSE06": [50.2, 50.2, 57.1, 0.0, 0.0, -5.3], "DD-r²SCAN": [50.8, 50.8, 57.8, 0.0, 0.0, -5.3], "r²SCAN": [49.1, 49.1, 55.9, 0.0, 0.0, -5.1]}, "relaxation_volume_Å3": {"HSE06": 20.8, "DD-r²SCAN": 20.7, "r²SCAN": 21.1}, "relaxation_volume_with_the_Fermi_level_at_the_conduction_band_Å3": {"HSE06": 19.7, "DD-r²SCAN": 19.5, "r²SCAN": 20.0}, "slopes_of_the_formation_energy": {"meV_per_%_of_biaxial_strain": {"(0 0 1)": {"HSE06": -752, "DD-r²SCAN": -767, "r²SCAN": -745}, "(0 1 0), (1 0 0)": {"HSE06": -851, "DD-r²SCAN": -867, "r²SCAN": -842}}, "meV_per_%_of_strain_under_uniaxial_stress": {"[1 1 0]": {"HSE06": -327, "DD-r²SCAN": -334, "r²SCAN": -324}, "[1 -1 0]": {"HSE06": -431, "DD-r²SCAN": -440, "r²SCAN": -426}, "[1 0 -1], [0 1 1], [0 1 -1], [1 0 1]": {"HSE06": -430, "DD-r²SCAN": -438, "r²SCAN": -424}}}}], "levels": [{"transition": "(0/-1)", "above_the_valence_band_eV": {"HSE06": 0.52, "DD-r²SCAN": 0.81, "r²SCAN": 0.36}, "growth_of_its_distance_from_the_valence_band_meV_per_GPa": {"HSE06": 2, "DD-r²SCAN": 2, "r²SCAN": 2}, "growth_of_its_distance_from_the_conduction_band_meV_per_GPa": {"HSE06": 1, "DD-r²SCAN": 2, "r²SCAN": 1}}, {"transition": "(-1/-2)", "above_the_valence_band_eV": {"HSE06": 1.88, "DD-r²SCAN": 2.24, "r²SCAN": 1.45}, "growth_of_its_distance_from_the_valence_band_meV_per_GPa": {"HSE06": 4, "DD-r²SCAN": 4, "r²SCAN": 4}, "growth_of_its_distance_from_the_conduction_band_meV_per_GPa": {"HSE06": -1, "DD-r²SCAN": 0, "r²SCAN": -1}}], "agreement_of_the_methods": "Each of the defect's volumes and slopes has 3 methods. Of the 22 that aren't close to zero, they agree on every sign, and their range is a median 3% of the largest size. They agree on the order of the charges' volumes.", "series_in_HSE06": {"hydrostatic_pressure": {"volume_change_%": [-1.5, 0.0, 1.5], "pressure_GPa": [6.24, 0.0, -5.89], "band_gap_eV": [5.824, 5.805, 5.784], "charge_0": {"change_in_formation_energy_meV": [756, 0, -742], "mean_distance_from_Mg_to_its_4_nearest_N_Å": [1.82, 1.829, 1.839]}, "charge_-1": {"change_in_formation_energy_meV": [771, 0, -757], "mean_distance_from_Mg_to_its_4_nearest_N_Å": [1.815, 1.825, 1.834]}, "charge_-2": {"change_in_formation_energy_meV": [798, 0, -785], "mean_distance_from_Mg_to_its_4_nearest_N_Å": [1.807, 1.817, 1.826]}, "(0/-1)_above_the_valence_band_eV": [0.536, 0.521, 0.506], "(-1/-2)_above_the_valence_band_eV": [1.911, 1.884, 1.856]}, "biaxial_strain_on_(0 0 1)_unless_another_is_named": {"strain_%": [-2.0, -1.0, 0.0, 1.0, 2.0], "stress_GPa": [-20.32, -9.8, 0.0, 9.12, 17.6], "volume_change_per_unit_strain": 1.56, "band_gap_eV": [5.566, 5.687, 5.805, 5.522, 5.257], "rise_of_the_valence_top_beyond_its_mean_slope_meV": [110, 52, 0, 95, 186], "what_spin–orbit_coupling_would_add_to_that_rise_meV": [-1, -1, 0, -8, -7], "charge_0": {"plane": ["(1 0 0)", "(1 0 0)", null, "(0 0 1)", "(0 0 1)"], "change_in_formation_energy_meV": [1332, 684, 0, -836, -1692], "mean_distance_from_Mg_to_its_4_nearest_N_Å": [1.81, 1.82, 1.829, 1.84, 1.85]}, "charge_-1": {"plane": ["(1 0 0)", "(1 0 0)", null, "(0 0 1)", "(0 0 1)"], "change_in_formation_energy_meV": [1270, 646, 0, -938, -1880], "mean_distance_from_Mg_to_its_4_nearest_N_Å": [1.807, 1.815, 1.825, 1.835, 1.845]}, "charge_-2": {"plane": ["(0 0 1)", "(0 0 1)", null, "(0 1 0)", "(0 1 0)"], "change_in_formation_energy_meV": [1278, 649, 0, -1049, -2094], "mean_distance_from_Mg_to_its_4_nearest_N_Å": [1.799, 1.808, 1.817, 1.827, 1.837]}, "(0/-1)_above_the_valence_band_eV": [0.458, 0.482, 0.521, 0.418, 0.332], "(-1/-2)_above_the_valence_band_eV": [1.891, 1.887, 1.884, 1.773, 1.671]}, "uniaxial_stress_along_[1 1 0]_unless_another_is_named": {"strain_%": [-1.0, 0.0, 1.0], "stress_GPa": [-9.84, 0.0, 9.25], "volume_change_per_unit_strain": 0.79, "band_gap_eV": [5.718, 5.805, 5.655], "rise_of_the_valence_top_beyond_its_mean_slope_meV": [53, 0, 47], "what_spin–orbit_coupling_would_add_to_that_rise_meV": [-7, 0, -7], "charge_0": {"direction": ["[0 1 -1]", null, "[0 1 1]"], "change_in_formation_energy_meV": [256, 0, -455], "mean_distance_from_Mg_to_its_4_nearest_N_Å": [1.826, 1.829, 1.835]}, "charge_-1": {"direction": ["[0 1 -1]", null, "[0 1 1]"], "change_in_formation_energy_meV": [188, 0, -516], "mean_distance_from_Mg_to_its_4_nearest_N_Å": [1.821, 1.825, 1.831]}, "charge_-2": {"direction": ["[1 1 0]", null, "[1 -1 0]"], "change_in_formation_energy_meV": [219, 0, -534], "mean_distance_from_Mg_to_its_4_nearest_N_Å": [1.814, 1.817, 1.823]}, "(0/-1)_above_the_valence_band_eV": [0.453, 0.521, 0.46], "(-1/-2)_above_the_valence_band_eV": [1.915, 1.884, 1.865]}}, "run_times": ["HSE06 relaxation and search for lower states of the perfect supercell, in the DFT code (256 atoms): 29 s on one H200.", "HSE06 relaxation and search for lower states, in the DFT code, 3 runs (256 atoms): 28 to 37 s each on one H100.", "HSE06 relaxations and searches for lower states under strain of the perfect supercell, in the DFT code, 2 runs (256 atoms): 44 to 46 s each on one H100.", "HSE06 relaxations and searches for lower states under strain of the perfect supercell, in the DFT code, 6 runs (256 atoms): 42 to 103 s each on one H200.", "HSE06 relaxations and searches for lower states under strain, in the DFT code, 3 runs (256 atoms): 164 to 202 s each on one H100.", "DD-r²SCAN relaxation and search for lower states of the perfect supercell, in the DFT code (256 atoms): 29 s on one H200.", "DD-r²SCAN relaxation and search for lower states, in the DFT code, 3 runs (256 atoms): 40 to 59 s each on one H100.", "r²SCAN relaxation and search for lower states of the perfect supercell, in the DFT code (256 atoms): 100 s on 8 vCPUs (AMD EPYC).", "r²SCAN relaxation and search for lower states, in the DFT code, 3 runs (256 atoms): 159 to 331 s each on 8 vCPUs (AMD EPYC 9755)."]}